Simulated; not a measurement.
{"property": "energy of slip along a plane", "host": "AlN", "host_structure": "wurtzite", "slip": "slip by 1/3[1 -1 0 0] on (0 0 0 1), in the glide set", "condition": "+2% of biaxial strain", "series": ["The slip by 1/3[1 -1 0 0] on (0 0 0 1), in the glide set in wurtzite AlN, by biaxial strain"], "definition": "It's the generalised stacking-fault energy: the excess over the perfect crystal, for each unit of area, as the crystal above a plane slips on that below. Its highest value is the unstable fault energy, and isn't a dislocation's Peierls barrier. On the straight path the atoms and the cell relax only along the normal. No atom relaxes along the vector, and the plane keeps its smallest cell, so a lower route may exist. Where the plane has unlike gaps between its layers of atoms, the curve is for one of them, which the structure shows. The strain lies in the fault's plane, and the crystal is free along the normal.", "method": "r²SCAN, with plane waves and PAW, in a leaning periodic cell of 16 atoms with no vacuum, and one slip plane in its 20 Å. The learned potential PET-MAD mapped 77 shifts, up to 0.6 Å to either side of the straight path, in the unstrained neutral crystal. It found no route over 4% lower, and r²SCAN's top fell by under 2% when it was shaken and freed sideways. The plane waves faded out smoothly about a cutoff of 510 eV, with Gaussian smearing of 0.05 eV, and energies are taken to zero width. It was relaxed on 9×9×1 k-points, and its energy is on 15×15×1. The DFT code's search for lower electronic states ran on each final structure, and included magnetic ones. HSE06, PBEsol and LDA repeated the highest points and the end as single points on r²SCAN's structures, at 480, 480 and 480 eV. The structures were scaled by 1.002 for PBEsol and 0.994 for LDA, which brings the pure host to that functional's own volume. HSE06 took the coarser mesh, and its energies add r²SCAN's change from that to the finer one. There is no spin–orbit coupling, and no vibration or temperature. Neighbours are listed out to 2.30 Å, or to 1.22 times the nearest one's distance if that is more.", "known_errors": "The energy of slip hasn't been checked against measurements. Cells half as long again moved six curves' tops by 0.3% on average. A search on a wider grid, with about four times the points, found no lower unbroken path for any of 20 curves drawn at random. The effect of strain or of carriers hasn't been checked against measurements.", "geometry_r2SCAN": {"vector_in_the_printed_cells_ang": [0.0, 1.83, 0.0], "its_length_ang": 1.83, "gap_between_the_atomic_planes_ang": 0.556}, "straight_path": {"highest_energy_mJ_per_m2": {"r2SCAN": 2259, "HSE06": 2282, "PBEsol": 2160, "LDA": 2280}, "agreement": "The methods agree on the sign. They span 122, or 5% of their mean size.", "its_share_of_the_vector": 0.5, "steepest_slope_r2SCAN_GPa": 38.25, "curve_r2SCAN": {"share_of_the_vector": [0.1, 0.2, 0.3, 0.4, 0.5, 0.6, 0.7, 0.8, 0.9, 1.0], "energy_mJ_per_m2": [323, 982, 1631, 2082, 2259, 2144, 1756, 1171, 569, 271], "restoring_stress_GPa": [30.76, 38.13, 31.15, 17.55, 1.68, -14.14, -27.63, -34.67, -28.25, 0.0], "expansion_along_the_normal_ang": [0.03, 0.1, 0.17, 0.23, 0.25, 0.25, 0.22, 0.17, 0.13, 0.1], "gap_on_the_mesh_eV": [4.91, 4.22, 3.49, 2.94, 2.71, 2.83, 3.27, 3.92, 4.43, 4.5], "shortest_distance_across_the_plane_ang": ["N–Al 1.84", "N–Al 1.79", "N–Al 1.77", "N–Al 1.76", "N–Al 1.76", "N–Al 1.76", "N–Al 1.77", "N–Al 1.80", "N–Al 1.85", "N–Al 1.92"]}, "at_the_highest_point_r2SCAN": {"on_the_coarser_mesh_mJ_per_m2": 2260, "nearest_inequivalent_atoms": [{"element": "N", "height_ang": -2.84, "neighbours_ang": "1 Al at 1.890, 3 Al at 1.919", "bader_charge_e": -2.49}, {"element": "Al", "height_ang": -2.26, "neighbours_ang": "1 N at 1.883, 3 N at 1.919", "bader_charge_e": 2.5}, {"element": "N", "height_ang": -0.38, "neighbours_ang": "2 Al at 1.755, 1 Al at 1.883", "bader_charge_e": -2.46}, {"element": "Al", "height_ang": 0.38, "neighbours_ang": "2 N at 1.755, 1 N at 1.890", "bader_charge_e": 2.47}, {"element": "N", "height_ang": 2.27, "neighbours_ang": "1 Al at 1.890, 3 Al at 1.920", "bader_charge_e": -2.51}, {"element": "Al", "height_ang": 2.85, "neighbours_ang": "1 N at 1.890, 3 N at 1.920", "bader_charge_e": 2.49}], "cell_ang": [[3.169, 0.0, 0.0], [1.585, 2.745, 0.0], [0.0, 0.915, 19.937]], "atoms_ang": ["Al 1.585 0.915 0.271", "N 1.585 0.915 2.161", "Al 3.169 1.830 2.743", "N 3.169 1.830 4.633", "Al 1.585 0.915 5.215", "N 1.585 0.915 7.105", "Al 3.169 1.830 7.682", "N 3.169 1.830 9.565", "Al 1.585 1.830 10.320", "N 1.585 1.830 12.210", "Al 3.169 2.745 12.792", "N 3.169 2.745 14.682", "Al 1.585 1.830 15.264", "N 1.585 1.830 17.154", "Al 3.169 2.745 17.736", "N 3.169 2.745 19.626"]}}, "energy_at_the_straight_path's_end_mJ_per_m2": {"r2SCAN": 271, "HSE06": 297, "PBEsol": 257, "LDA": 266}, "perfect_crystal_r2SCAN": {"space_group": "P6_3mc (186)", "unstrained_cell_to_which_the_indices_refer": {"a_ang": 3.107, "b_ang": 3.107, "c_ang": 4.979, "alpha": 90.0, "beta": 90.0, "gamma": 120.0}, "bulk_modulus_at_fixed_shape_and_sites_GPa": 211, "unstrained_gap_eV": 4.91, "stress_xx_yy_zz_GPa_tension_positive": [9.0, 9.0, 0.0], "atoms": [{"element": "Al", "neighbours_ang": "1 N at 1.905, 3 N at 1.912", "bader_charge_e": 2.5}, {"element": "N", "neighbours_ang": "1 Al at 1.905, 3 Al at 1.912", "bader_charge_e": -2.5}]}, "run_times": ["r²SCAN relaxation of the perfect crystal, in the DFT code (4 atoms): 10 s on 8 vCPUs (AMD EPYC).", "a search of paths of slip on the learned potential PET-MAD (12 atoms): 21 s on 16 vCPUs (AMD EPYC).", "r²SCAN single points of the perfect crystal, in the DFT code (16 atoms): 12 s on 8 vCPUs (AMD EPYC).", "r²SCAN relaxations and single points along a slip, in the DFT code, 2 runs (16 atoms): 165 to 212 s each on 16 vCPUs (AMD EPYC, Intel Xeon).", "HSE06 single points on r²SCAN's structures, in the DFT code (16 atoms): 139 s on 16 vCPUs (AMD EPYC).", "PBEsol search for the perfect crystal's volume, in the DFT code (4 atoms): 4 s on 8 vCPUs (AMD EPYC).", "PBEsol single points on r²SCAN's structures, in the DFT code (16 atoms): 28 s on 16 vCPUs (Intel Xeon).", "LDA search for the perfect crystal's volume, in the DFT code (4 atoms): 4 s on 8 vCPUs (AMD EPYC).", "LDA single points on r²SCAN's structures, in the DFT code (16 atoms): 27 s on 16 vCPUs (Intel Xeon)."]}